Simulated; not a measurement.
{"material": "P-43m Cu₃NbSe₄(100) on Cmc2₁ SrBi₂Ta₂O₉(100)", "family": "junctions of semiconductors and insulators", "design": {"substrate": "SrBi2Ta2O9", "film": "Cu3NbSe4", "fit": 1}, "method": "One abrupt interface between two stoichiometric slabs in vacuum, at 0 K, with the film strained to the substrate. Indices are on the axes of each space group's standard setting. Each crystal was relaxed beforehand in r²SCAN+rVV10 in VASP. The learned potential PET-MAD ranked its faces and endings, and with D3 chose the arrangement, and but for magnetic metals and some other magnets set the film's thinning and inner displacements and each slab's far face, which DFT holds as they are. r²SCAN+rVV10 in our DFT code (PAW, 480 eV, dipole correction) relaxed up to 6 Å on each side of the interface, and the same atoms of each slab alone, for up to three pairs of endings. The values are those of the pair with the highest work of separation less the cost of its two cuts, which is the potential's less what the bare slabs gain in DFT. That pair's bare substrate is then looked up in a table, made once beforehand, of the slabs that this library's calculations relaxed for the same cut of that face. The lowest in the same cell and on the same k-mesh is taken, unless one on another mesh, or in a smaller cell that tiles this one, is clearly lower. Any with more paired anions is passed over. The table's slab is run as it stands, in this cell and on this k-mesh, and here it's 0.13 J/m² lower than the search's own. So the work of separation, the substrate's bare levels and the dipole are that slab's. The field that carries the joined cell's band edges to the interface is still fitted with the search's own slab. That pair's bare film is then compared, by its shape, with a table, made once beforehand, of the substrates that this library's calculations relaxed for the same cut of its face. Here the most like of them lies clearly above the lowest in a cell that tiles this one, of those with no more paired anions. So the film is also started from that lowest slab, strained to fit, and relaxed and run in the same way as the search's. It ends 0.21 J/m² lower, so the work of separation, the film's bare levels and the dipole are that film's. The field that carries the film's band edges to the interface in the joined cell is still fitted with the search's own film. Band edges are those of the unstrained bulk crystals in HSE06, plus any spin–orbit shift, lined up by the atoms' potentials in each slab's middle, and followed to the interface along any field there. The spin–orbit shifts of SrBi₂Ta₂O₉ are HSE06's own, on that build. They're how far the whole zone's edges move, against the mean potential, when the coupling is turned on. The spin–orbit shifts of Cu₃NbSe₄ are from r²SCAN in VASP.", "check_against_measurements": {"summary": "The valence offsets were compared with published measurements on 103 pairs, whatever face was measured, and the conduction offsets on 40, many of them derived from measured gaps. They were 0.91 and 0.93 eV off (root mean square). Half of the valence offsets were within 0.38 eV, but 19 missed by over 1 eV, and the worst by 3.9 eV. Sorted afterwards, those with a face that is said to be made neutral by a partly filled plane, or with a warning of a field, did no better than predicting no change, and those with a gap of over 6 eV were about 1.2 eV off. The work and the dipole are unchecked. About a fifth of the library was added after this comparison: most of its magnets, ordered alloys and semimetals, every crystal of over 24 atoms, and those with Pr, Nd or a noble gas.", "properties": {"valence offset": {"bar": "missed, with a mean error in a change of 0.92 eV, against a bar of 0.35 and 1.76 for predicting no change", "least_change_taken_as_resolved": "0.95 eV"}, "conduction offset": {"bar": "missed, with a mean error in a change of 0.70 eV, against a bar of 0.35 and 1.42 for predicting no change", "least_change_taken_as_resolved": "0.95 eV"}}}, "known_limit": "Our DFT code often warns that a k-mesh, which is shifted off Γ, lacks the crystal's symmetry. For 107 bulk crystals with that warning, the HSE06 gaps were within 0.1 eV of VASP's. Its effect on the slabs is untested.", "warnings": ["Only those faces of SrBi₂Ta₂O₉ that have small cells were tried, so it may have one of lower energy.", "Nothing tests how far the two crystals would react in time, or whether this interface could be grown. Other faces, endings or oxygen contents can give very different values."], "caution": "Some of these results are doubtful; see the notes after them.", "substrate": {"formula": "SrBi2Ta2O9", "space_group": "Cmc2_1", "lattice_lengths_A": [24.755, 5.533, 5.518], "face": "(100)", "cells_in_the_ending": 1, "outer_planes_before_relaxing": "O₂, Bi₂ at 1.3 Å, O₂ at 2.3 Å (the cut goes through a plane of O₄, and leaves it partly filled, with O₂)", "on_the_relaxed_bare_face": "each element's outermost atom lies at a depth of 0.0 Å for O, 0.1 Å for Bi, 4.1 Å for Ta and 6.2 Å for Sr", "hse06_gap_eV": 3.74, "r2scan_rvv10_gap_without_spin_orbit_coupling_eV": 2.9, "spin_orbit_coupling_included": true, "bare_ionisation_energy_eV": null, "bare_electron_affinity_eV": null}, "film": {"formula": "Cu3NbSe4", "space_group": "P-43m", "lattice_lengths_A": [5.622, 5.622, 5.622], "face": "(100)", "cells_in_the_ending": 2, "outer_planes_before_relaxing": "Cu, Se₄ at 1.4 Å, Cu₄Nb₂ at 2.8 Å", "on_the_relaxed_bare_face": "each element's outermost atom lies at a depth of 0.0 Å for Se, 1.4 Å for Cu and 1.5 Å for Nb", "note": "The lattice lengths are the unstrained crystal's, and the bare levels the strained film's.", "hse06_gap_eV": 2.15, "r2scan_rvv10_gap_without_spin_orbit_coupling_eV": 1.51, "spin_orbit_coupling_included": true, "bare_ionisation_energy_eV": 6.23, "bare_electron_affinity_eV": 4.08}, "fit": "2 cells of Cu₃NbSe₄(100) on 2 of SrBi₂Ta₂O₉(100), with [011] along [01-1], in 61.1 Å² and 176 atoms; the film is strained by −1.6% and −1.8% in the plane and +0.9% along its normal", "values": {"valence_offset_eV": null, "conduction_offset_eV": null, "work_of_separation_J_per_m2": null, "shortest_distance_across_A": 2.03, "interface_dipole_eV": null, "alignment": null}, "standard_errors": {}, "definitions": {"valence_offset_eV": "The film's valence edge less the substrate's.", "conduction_offset_eV": "The film's conduction edge less the substrate's.", "work_of_separation_J_per_m2": "The energy to part the interface into two relaxed slabs, with the film still strained.", "shortest_distance_across_A": "The shortest distance between an atom of the substrate and one of the film.", "interface_dipole_eV": "How far joining raises the film's levels against the substrate's, from where a common vacuum level puts them."}, "search": ["SrBi₂Ta₂O₉ ends, before relaxing and in one cell of its face, in O₂, Bi₂ at 1.3 Å, O₂ at 2.3 Å (the cut goes through a plane of O₄, and leaves it partly filled, with O₂)", "Cu₃NbSe₄(100) is made neutral by a partly filled outer plane, and ends, before relaxing and in 2 cells of its face, in Cu, Se₄ at 1.4 Å, Cu₄Nb₂ at 2.8 Å"], "other_endings": [], "bonding": "shortest distance across 2.03 Å (Cu–O, the film's atom first); contacts within 1.17 times their covalent radii and 0.7 Å of both atoms' shortest: Cu–O 3.3 per nm² at 2.03–2.13 Å", "structure": {"cell_A": [[5.518, 5.533, 0.0], [-5.518, 5.533, 0.0], [0.0, 0.0, 61.44]], "symbols": "O O Bi Bi O O Ta Ta O O O O Sr Sr O O O O O O Ta Ta O O Bi Bi O O O O Bi Bi O O Ta Ta O O O O Sr Sr O O O O Ta Ta O O O O Bi Bi O O O O Bi Bi O O Ta Ta O O O O Sr Sr O O O O O O Ta Ta O O Bi Bi O O O O Bi Bi O O Ta Ta O O O O Sr Sr O O O O Ta Ta O O O O Bi Bi O O Cu Se Se Se Se Cu Cu Nb Cu Cu Nb Se Se Se Se Cu Cu Se Se Se Se Cu Cu Nb Cu Cu Nb Se Se Se Se Cu Cu Se Se Se Se Cu Cu Nb Cu Cu Nb Se Se Se Se Cu Cu Se Se Se Se Cu Cu Nb Cu Cu Nb Se Se Se Se Cu", "substrate_atoms": 112, "positions_from_the_learned_potential_A": [[-4.12, 5.88, 6.52], [4.15, 5.21, 6.52], [-0.22, 6.48, 7.63], [2.54, 4.6, 7.61], [-2.65, 6.31, 8.93], [0.11, 4.76, 8.93], [-2.68, 6.89, 10.73], [0.07, 4.18, 10.73], [-1.22, 8.24, 10.67], [1.53, 2.82, 10.67], [-4.07, 5.57, 11.19], [4.2, 5.49, 11.19], [2.79, 4.14, 12.8], [0.03, 1.39, 12.8], [0.13, 3.92, 12.8], [-2.63, 7.14, 12.8], [4.17, 5.45, 14.52], [-4.11, 5.62, 14.52], [1.6, 2.88, 14.91], [-1.15, 8.18, 14.91], [0.07, 4.16, 14.91], [-2.69, 6.91, 14.91], [0.15, 4.5, 16.75], [-2.61, 6.57, 16.75], [2.55, 4.32, 17.75], [-0.21, 6.75, 17.75], [1.3, 2.82, 18.96], [-1.46, 8.25, 18.96], [4.06, 5.48, 19.03], [-4.22, 5.59, 19.03], [-0.21, 9.52, 20.24], [-2.97, 7.08, 20.24], [2.91, 3.8, 21.23], [0.15, 1.73, 21.23], [2.83, 4.14, 23.08], [0.07, 1.39, 23.08], [4.36, 5.42, 23.08], [-3.91, 5.65, 23.08], [1.41, 2.85, 23.47], [-1.35, 8.22, 23.47], [-2.73, 6.91, 25.18], [0.03, 4.16, 25.18], [0.13, 1.16, 25.18], [2.89, 4.38, 25.18], [-1.3, 8.26, 26.8], [1.46, 2.8, 26.8], [0.05, 1.43, 27.24], [2.84, 4.1, 27.27], [-4.01, 5.58, 27.33], [4.26, 5.5, 27.35], [0.07, 2.1, 29.02], [2.93, 3.47, 29.06], [-3.21, 7.32, 30.41], [-0.3, 9.05, 30.55], [-1.41, 7.57, 31.39], [1.35, 3.32, 31.37], [1.39, 5.88, 6.52], [-1.36, 5.21, 6.52], [-0.22, 0.95, 7.63], [-2.98, 4.6, 7.61], [2.87, 6.31, 8.93], [0.11, 10.29, 8.93], [2.83, 6.89, 10.73], [0.07, 9.71, 10.73], [-1.22, 2.71, 10.67], [1.53, 8.35, 10.67], [1.44, 5.57, 11.19], [-1.31, 5.49, 11.19], [-2.73, 4.14, 12.8], [0.03, 6.92, 12.8], [0.13, 9.46, 12.8], [2.89, 7.14, 12.8], [-1.35, 5.45, 14.52], [1.41, 5.62, 14.52], [1.6, 8.42, 14.91], [-1.15, 2.65, 14.91], [0.07, 9.69, 14.91], [2.83, 6.91, 14.91], [0.15, 10.03, 16.75], [2.91, 6.57, 16.75], [-2.97, 4.32, 17.75], [-0.21, 1.22, 17.75], [1.3, 8.35, 18.96], [-1.46, 2.71, 18.96], [-1.46, 5.48, 19.03], [1.3, 5.59, 19.03], [-0.21, 3.98, 20.24], [2.55, 7.08, 20.24], [-2.61, 3.8, 21.23], [0.15, 7.27, 21.23], [-2.69, 4.14, 23.08], [0.07, 6.93, 23.08], [-1.15, 5.42, 23.08], [1.6, 5.65, 23.08], [1.41, 8.38, 23.47], [-1.35, 2.68, 23.47], [2.79, 6.91, 25.18], [0.03, 9.69, 25.18], [0.13, 6.69, 25.18], [-2.63, 4.38, 25.18], [-1.32, 2.74, 26.77], [1.45, 8.33, 26.78], [0.08, 6.94, 27.23], [-2.7, 4.14, 27.21], [1.52, 5.56, 27.35], [-1.25, 5.49, 27.33], [0.21, 7.51, 29.04], [-2.66, 3.51, 29.02], [2.51, 7.15, 29.96], [-0.41, 3.76, 30.39], [-1.44, 2.19, 31.29], [1.47, 8.28, 31.38], [-2.41, 8.24, 54.92], [-0.97, 6.82, 53.8], [1.69, 4.15, 53.79], [-0.99, 1.3, 53.82], [-3.81, 4.12, 53.83], [-2.45, 5.47, 52.38], [0.37, 8.3, 52.37], [-2.4, 8.25, 52.32], [3.17, 5.49, 52.38], [0.35, 2.67, 52.37], [-2.4, 2.71, 52.46], [-1.0, 9.66, 50.92], [-3.8, 6.84, 50.92], [-1.01, 4.11, 50.98], [1.72, 6.85, 50.99], [-2.4, 8.25, 49.56], [-2.4, 2.72, 49.56], [-1.0, 6.85, 48.16], [1.71, 4.12, 48.16], [-1.0, 1.32, 48.16], [-3.81, 4.12, 48.16], [-2.41, 5.48, 46.74], [0.36, 8.25, 46.72], [-2.4, 8.25, 46.72], [3.11, 5.48, 46.74], [0.36, 2.72, 46.72], [-2.4, 2.72, 46.72], [-1.01, 9.66, 45.29], [-3.8, 6.84, 45.29], [-1.01, 4.13, 45.29], [1.72, 6.84, 45.29], [-2.4, 8.25, 43.89], [-2.4, 2.72, 43.89], [-1.0, 6.85, 42.48], [1.71, 4.12, 42.48], [-1.0, 1.32, 42.48], [-3.81, 4.12, 42.48], [-2.41, 5.48, 41.06], [0.36, 8.25, 41.04], [-2.4, 8.25, 41.05], [3.11, 5.48, 41.06], [0.36, 2.72, 41.04], [-2.4, 2.72, 41.05], [-1.01, 9.66, 39.61], [-3.8, 6.84, 39.61], [-1.01, 4.13, 39.61], [1.72, 6.84, 39.61], [-2.42, 8.26, 38.19], [-2.39, 2.71, 38.25], [-1.05, 6.84, 36.8], [1.72, 4.1, 36.77], [-0.94, 1.34, 36.88], [-3.82, 4.12, 36.9], [-2.51, 5.49, 35.42], [0.34, 8.28, 35.45], [-2.4, 8.24, 35.3], [3.23, 5.47, 35.48], [0.35, 2.7, 35.33], [-2.41, 2.71, 35.47], [-0.94, 9.68, 33.99], [-3.82, 6.82, 33.93], [-1.07, 4.16, 33.99], [1.69, 6.75, 34.15], [-2.61, 2.77, 32.83]], "relaxed_positions_A": [[-4.12, 5.88, 6.52], [4.15, 5.21, 6.52], [-0.22, 6.48, 7.63], [2.54, 4.6, 7.61], [-2.65, 6.31, 8.93], [0.11, 4.76, 8.93], [-2.68, 6.89, 10.73], [0.07, 4.18, 10.73], [-1.22, 8.24, 10.67], [1.53, 2.82, 10.67], [-4.07, 5.57, 11.19], [4.2, 5.49, 11.19], [2.79, 4.14, 12.8], [0.03, 1.39, 12.8], [0.13, 3.92, 12.8], [-2.63, 7.14, 12.8], [4.17, 5.45, 14.52], [-4.11, 5.62, 14.52], [1.6, 2.88, 14.91], [-1.15, 8.18, 14.91], [0.07, 4.16, 14.91], [-2.69, 6.91, 14.91], [0.15, 4.5, 16.75], [-2.61, 6.57, 16.75], [2.55, 4.32, 17.75], [-0.21, 6.75, 17.75], [1.3, 2.82, 18.96], [-1.46, 8.25, 18.96], [4.06, 5.48, 19.03], [-4.22, 5.59, 19.03], [-0.21, 9.52, 20.24], [-2.97, 7.08, 20.24], [2.91, 3.8, 21.23], [0.15, 1.73, 21.23], [2.83, 4.14, 23.08], [0.07, 1.39, 23.08], [4.36, 5.42, 23.08], [-3.91, 5.65, 23.08], [1.41, 2.85, 23.47], [-1.35, 8.22, 23.47], [-2.73, 6.91, 25.18], [0.03, 4.16, 25.18], [0.13, 1.16, 25.18], [2.89, 4.38, 25.18], [-1.3, 8.26, 26.8], [1.45, 2.81, 26.79], [0.06, 1.44, 27.26], [2.84, 4.08, 27.31], [-4.0, 5.59, 27.34], [4.27, 5.5, 27.37], [0.09, 2.13, 29.02], [2.9, 3.43, 29.07], [-3.27, 7.29, 30.5], [-0.33, 9.04, 30.65], [-1.4, 7.48, 31.36], [1.35, 3.37, 31.38], [1.39, 5.88, 6.52], [-1.36, 5.21, 6.52], [-0.22, 0.95, 7.63], [-2.98, 4.6, 7.61], [2.87, 6.31, 8.93], [0.11, 10.29, 8.93], [2.83, 6.89, 10.73], [0.07, 9.71, 10.73], [-1.22, 2.71, 10.67], [1.53, 8.35, 10.67], [1.44, 5.57, 11.19], [-1.31, 5.49, 11.19], [-2.73, 4.14, 12.8], [0.03, 6.92, 12.8], [0.13, 9.46, 12.8], [2.89, 7.14, 12.8], [-1.35, 5.45, 14.52], [1.41, 5.62, 14.52], [1.6, 8.42, 14.91], [-1.15, 2.65, 14.91], [0.07, 9.69, 14.91], [2.83, 6.91, 14.91], [0.15, 10.03, 16.75], [2.91, 6.57, 16.75], [-2.97, 4.32, 17.75], [-0.21, 1.22, 17.75], [1.3, 8.35, 18.96], [-1.46, 2.71, 18.96], [-1.46, 5.48, 19.03], [1.3, 5.59, 19.03], [-0.21, 3.98, 20.24], [2.55, 7.08, 20.24], [-2.61, 3.8, 21.23], [0.15, 7.27, 21.23], [-2.69, 4.14, 23.08], [0.07, 6.93, 23.08], [-1.15, 5.42, 23.08], [1.6, 5.65, 23.08], [1.41, 8.38, 23.47], [-1.35, 2.68, 23.47], [2.79, 6.91, 25.18], [0.03, 9.69, 25.18], [0.13, 6.69, 25.18], [-2.63, 4.38, 25.18], [-1.32, 2.73, 26.77], [1.45, 8.34, 26.78], [0.08, 6.94, 27.25], [-2.7, 4.14, 27.23], [1.52, 5.57, 27.36], [-1.24, 5.48, 27.33], [0.2, 7.53, 29.04], [-2.65, 3.49, 29.02], [2.48, 7.13, 29.98], [-0.44, 3.78, 30.44], [-1.41, 2.13, 31.24], [1.48, 8.29, 31.38], [-2.38, 8.24, 54.92], [-0.95, 6.81, 53.79], [1.72, 4.14, 53.79], [-0.96, 1.29, 53.82], [-3.78, 4.12, 53.82], [-2.42, 5.47, 52.38], [0.4, 8.3, 52.37], [-2.37, 8.24, 52.32], [3.19, 5.49, 52.38], [0.37, 2.67, 52.37], [-2.37, 2.71, 52.46], [-0.97, 9.65, 50.92], [-3.78, 6.83, 50.92], [-0.98, 4.11, 50.98], [1.75, 6.85, 50.98], [-2.38, 8.24, 49.56], [-2.38, 2.71, 49.56], [-0.97, 6.84, 48.16], [1.73, 4.11, 48.16], [-0.97, 1.31, 48.16], [-3.79, 4.11, 48.16], [-2.38, 5.48, 46.73], [0.38, 8.25, 46.71], [-2.38, 8.24, 46.72], [3.13, 5.48, 46.73], [0.38, 2.71, 46.71], [-2.38, 2.71, 46.72], [-0.99, 9.66, 45.29], [-3.77, 6.84, 45.29], [-0.99, 4.12, 45.29], [1.74, 6.84, 45.29], [-2.38, 8.24, 43.88], [-2.38, 2.71, 43.88], [-0.97, 6.84, 42.48], [1.73, 4.11, 42.48], [-0.97, 1.31, 42.48], [-3.79, 4.11, 42.48], [-2.38, 5.48, 41.06], [0.38, 8.25, 41.04], [-2.38, 8.24, 41.05], [3.13, 5.48, 41.06], [0.38, 2.71, 41.04], [-2.38, 2.71, 41.05], [-0.99, 9.66, 39.61], [-3.77, 6.84, 39.61], [-0.99, 4.12, 39.61], [1.74, 6.84, 39.61], [-2.38, 8.24, 38.18], [-2.36, 2.7, 38.25], [-1.0, 6.84, 36.78], [1.77, 4.09, 36.75], [-0.9, 1.33, 36.87], [-3.79, 4.11, 36.89], [-2.47, 5.49, 35.42], [0.38, 8.27, 35.42], [-2.36, 8.23, 35.27], [3.27, 5.46, 35.45], [0.39, 2.69, 35.32], [-2.37, 2.71, 35.47], [-0.9, 9.67, 33.94], [-3.79, 6.8, 33.91], [-1.01, 4.17, 33.99], [1.75, 6.76, 34.12], [-2.5, 2.76, 32.84]], "largest_force_eV_per_A": 0.048}, "notes_on_the_results": {"warnings": ["SrBi₂Ta₂O₉'s bare levels, and so the dipole, are those of its partly filled plane, and may be far from a real surface's. So may the line-up, where the crystals hardly bond.", "Cu₃NbSe₄'s bare levels, and so the dipole, are those of its partly filled plane, and may be far from a real surface's. So may the line-up, where the crystals hardly bond.", "Alone, the slab of SrBi₂Ta₂O₉ has rearranged, moving an atom of O by 2.9 Å. Its bare levels are that slab's, and the work is measured against it.", "Alone, the slab of Cu₃NbSe₄ has rearranged, moving an atom of Cu by 4.0 Å. Its bare levels are that slab's, and the work is measured against it.", "The joined cell is the search's own, and wasn't started again from the lower bare slabs, so it may not be the lowest. A lower one would have a higher work, and could have another line-up and dipole.", "The comparison with measurements had each search's own bare slabs and joined cell, so it doesn't test a work that is found this way.", "The comparison with measurements had no search of the whole zone, and took every spin–orbit shift from r²SCAN, so it doesn't test how the edges of SrBi₂Ta₂O₉ are found here."], "why_null": "Values of bare_ionisation_energy_eV, bare_electron_affinity_eV, work_of_separation_J_per_m2, interface_dipole_eV, valence_offset_eV, conduction_offset_eV and alignment that aren't known to be sound are left out."}, "run_times": ["structure search with the learned potential PET-MAD and D3 (176 atoms): 443 s on 16 vCPUs (Intel Xeon).", "r²SCAN+rVV10 potentials and edges of a bulk crystal in our DFT code, 2 runs (8 to 28 atoms): 6 to 16 s each on 16 vCPUs (AMD EPYC).", "HSE06 band edges of a bulk crystal in our DFT code (28 atoms): 33 s on 60 vCPUs (AMD EPYC).", "HSE06 band edges of a bulk crystal in our DFT code (8 atoms): 23 s on 16 vCPUs (AMD EPYC).", "r²SCAN+rVV10 relaxation of a slab in our DFT code, 3 runs (64 to 176 atoms): 99 to 1,072 s each on 16 vCPUs (AMD EPYC, Intel Xeon).", "r²SCAN+rVV10 single point of a slab in our DFT code (176 atoms): 524 s on 60 vCPUs (Intel Xeon).", "r²SCAN+rVV10 single point of a slab in our DFT code, 2 runs (64 to 112 atoms): 121 to 176 s each on 16 vCPUs (AMD EPYC, Intel Xeon).", "r²SCAN+rVV10 single point of the table's slab in our DFT code (112 atoms): 239 s on 16 vCPUs (Intel Xeon).", "r²SCAN+rVV10 relaxation of the film that starts from the table's slab in our DFT code (64 atoms): 119 s on 16 vCPUs (Intel Xeon).", "r²SCAN+rVV10 single point of the film that starts from the table's slab in our DFT code (64 atoms): 206 s on 16 vCPUs (Intel Xeon).", "HSE06 band edges of SrBi₂Ta₂O₉, at listed points and over the zone, in our DFT code (28 atoms): 77 s on 16 vCPUs (AMD EPYC).", "HSE06 band edges of SrBi₂Ta₂O₉ over the zone, without and with spin–orbit coupling, each started from r²SCAN, in our DFT code (28 atoms): 733 s on 16 vCPUs (Intel Xeon).", "HSE06 band edges of Cu₃NbSe₄, at listed points and over the zone, in our DFT code (8 atoms): 19 s on 16 vCPUs (AMD EPYC)."]}